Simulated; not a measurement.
{"formula": "Mg2SiTe4", "space_group": "Pnma", "property": "effective masses", "method": {"name": "r²SCAN+rVV10 without spin–orbit coupling or phonons, as the bare bands' conductivity masses, averaged over each edge's carriers at 300 K", "program": "The DFT code and BoltzTraP2 26.3.1", "known_error": "In our tests against HSE06 with spin–orbit coupling, r²SCAN's mean masses were 8% off for the electrons of 12 semiconductors and 13% off for the holes of nine, which were mostly too light."}, "notes": ["A carrier's mass is the harmonic mean over directions.", "The distance to the next band is the least at one k-point, among the states within 0.1 eV of the edge.", "Spin–orbit coupling on its heavy atoms can change the masses markedly.", "The remaining notes are on the crystal's structure and ground state.", "The gap in r²SCAN+rVV10 is typically 20 to 30% too narrow, by our tests.", "With spin–orbit coupling a gap in r²SCAN+rVV10 is usually too narrow, so it needn't be nearer the real one than the gap without."], "caution": "The crystal's structure or ground state is in some doubt; see the notes after the results.", "values": {"electron_mass_mₑ": 0.46, "electron_masses_by_direction_mₑ": {"along b": 0.31, "along a": 0.37, "along c": 1.6}, "electron_density_of_states_mass_mₑ": 1.0, "effective_density_of_conduction_states_at_300_K_per_cm3": 2.6e+19, "conduction_bottom_at": "Γ", "distance_to_the_next_conduction_band_eV": 0.34, "hole_mass_mₑ": 0.74, "hole_masses_by_direction_mₑ": {"along b": 0.47, "along a": 0.87, "along c": 1.2}, "hole_density_of_states_mass_mₑ": 0.74, "effective_density_of_valence_states_at_300_K_per_cm3": 1.6e+19, "valence_top_at": "Γ", "distance_to_the_next_valence_band_eV": 0.01}, "structure": {"cell": {"a": 14.482, "b": 8.445, "c": 6.802}, "sites": [["Mg", "4a", 0, 0, 0], ["Mg", "4c", 0.2328, 0.25, 0.495], ["Si", "4c", 0.4125, 0.25, 0.9035], ["Te", "4c", 0.072, 0.25, 0.7475], ["Te", "4c", 0.408, 0.25, 0.2701], ["Te", "8d", 0.1688, 0.5165, 0.2456]], "relaxed_in": "r²SCAN+rVV10", "starting_structure": "a guess, made by putting other elements into another crystal's structure, and relaxing or resizing it with learned potentials"}, "ground_state": {"method": "r²SCAN+rVV10", "program": "dft", "energy_above_hull_meV_per_atom": 10, "magnetic_order": "none"}, "notes_on_the_results": {"notes": ["The remaining notes are on the crystal's structure and ground state.", "The ground state's band edges weren't searched for again with spin–orbit coupling, so its gap with that may be too wide."]}, "run_times": {"this_property": ["r²SCAN+rVV10 single point with band energies, 6 runs (28 atoms, 12 k-points): from 25 s (bands at 24 k-points) to 2.3 min (bands at 320 k-points) on 16 vCPUs (AMD EPYC), summing to 9.1 min.", "BoltzTraP2, band interpolation and Boltzmann transport (28 atoms, 9 bands, 556 irreducible k-points): 12 s on 4 vCPUs (Intel Xeon).", "Together these used 2.4 vCPU-hours."]}}